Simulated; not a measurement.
{"formula": "Mg3VH7", "space_group": "P6_3/mmc", "property": "band gap", "method": {"name": "HSE06, without phonons or spin–orbit coupling", "program": "dft", "known_error": "In our tests HSE06 and r²SCAN disagreed on which magnets are half-metals, as on Co₂MnSi and Co₂FeSi, and we have no test of one spin's gap against measurement."}, "notes": ["The run keeps the crystal's symmetry, so it could miss a gap that needs orbitals or charges to order.", "HSE06 exaggerates a metal's splitting of the spins, and can make a half-metal of one that really has no such gap, or no moments.", "The remaining notes are on the crystal's structure and ground state.", "r²SCAN can give a metal moments that are too large, or that the real one lacks, and can choose the wrong order."], "values": {"band_gap_eV": 0.0, "gap_of_one_spin_eV": 3.52}, "structure": {"cell": {"a": 4.818, "c": 10.597}, "sites": [["Mg", "2b", 0, 0, 0.25], ["Mg", "4f", "1/3", "2/3", 0.0702], ["V", "2a", 0, 0, 0], ["H", "2c", "1/3", "2/3", 0.25], ["H", "12k", 0.1661, 0.3322, 0.6022]], "relaxed_in": "r²SCAN", "starting_structure": "a guess, made by putting other elements into another crystal's structure, and relaxing or resizing it with learned potentials"}, "ground_state": {"method": "r²SCAN", "program": "dft", "energy_above_hull_meV_per_atom": 87, "band_gap_eV": 0.0, "magnetic_order": "ferromagnetic"}, "notes_on_the_results": {"notes": ["The valence and conduction bands overlap, by at least 0.57 eV.", "It is a half-metal in HSE06: the majority spin has a gap of 3.52 eV, with the Fermi level about 2.0 eV above the gap's lower edge.", "In r²SCAN it is a half-metal too."]}, "run_times": {"this_property": ["HSE06 single point with band energies (22 atoms, 108 k-points, bands at 12 k-points, spin-polarised): 2.0 min on 16 vCPUs (Intel Xeon).", "PBEsol+U single point, 4 runs (22 atoms, 18 k-points, spin-polarised): 8 to 12 s each on 4 vCPUs (Intel Xeon), summing to 40 s.", "PBEsol+U search for the lowest filling of the orbitals (22 atoms, 18 k-points, spin-polarised, light settings): 8 s on 4 vCPUs (Intel Xeon).", "HSE06 single point (22 atoms, 108 k-points, spin-polarised): 46 s on 16 vCPUs (Intel Xeon).", "Together these used 48 vCPU-minutes."]}}